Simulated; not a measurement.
{"property": "local vibrational modes of a defect", "host": "monoclinic ZrO₂", "formula": "ZrO2", "defect": "Al on a site of Zr paired with Si on a site of Zr", "symbol": "Al_Zr–Si_Zr", "charge": "-1", "space_group_of_the_host": "P2_1/c", "series": ["Local modes of Si on a site of Zr paired with another defect, in monoclinic ZrO₂", "Local modes of Al_Zr–Si_Zr in monoclinic ZrO₂, by charge", "Local modes of Al_Zr–Si_Zr(-1) across hosts"], "method": "Every value is calculated by DFT, and not measured, in the plane-wave PAW program VASP 6.6.1, and is in the meta-GGA r²SCAN unless it's under another method's name. The cell has 144 sites, on the lattice of r²SCAN in our DFT code, with one mean-value k-point, a cutoff of 500 eV and the PAW files Al, O_GW_new, Si and Zr_sv_GW. Its charge has a uniform background, and its forces no correction for that. Each run began with a rough one in PBEsol, from neutral atoms, whose mismatch in charge can set off a BRMIX warning there. The form and spin that it starts from were the lowest at this charge in HSE06, in a search of many sites, shapes and spins in our DFT code, on an earlier build, in which this charge is stable for some Fermi levels. That leaves out states whose carrier spreads into the host's bands. Such a search misses a lower form in about 4% of cases. r²SCAN relaxed that start, and moved each light atom (Si#2 and Al#1) by ±0.02 Å along three axes. The other force constants began as the perfect supercell's in r²SCAN, with guessed springs for new bonds. Those that a local mode needs were then calculated, by further moves along it, until at least 95% of it lay along calculated moves. That analysis is by our own code. To compare methods, r²SCAN, the screened hybrid HSE06 and the GGAs PBEsol and RPBE were each set to relax the defect in a cell of 72 sites with one k-point, and to move it there along the highest of those modes, up to three (only the highest of a degenerate set), allowing for a small change in their shape. All keep that one lattice. Each method's own would change its values. There is no dispersion term, spin–orbit coupling, temperature or zero-point expansion of the lattice.", "lab_check": "For modes of heavier atoms, r²SCAN passed a check against 45 measured lines in semiconductors, with none in an oxide. It found no mode for one. Its harmonic values of the rest were 2.0% off on average and 9% at worst, and its changes between defects in one host were 8% off, with the right sign in 269 of the 270 that were over 3%. HSE06 was about 2% off, and PBEsol and RPBE 3 to 4% too low. Over both H and heavier atoms, 45 isotope shifts were 4.6% off. Most of the measured lines were read in abstracts, reviews and tables, and no mode in a gap of the host's bands was among them.", "known_error": "Most defects' modes in such crystals differ by under 3% between this cell and a smaller one. But among those for which the smaller was given up, as here, they differed by up to 15%, and no cell larger than this one was tried. Harder PAW files at 950 eV changed 115 defects' modes by 0.5% on average and 7% at most. Moving every atom changed three defects' by at most 0.2%. A mode near a band's edge can count as local in one cell and not in another, and one can be missed if it's weakly localised, above all in a gap, or if it lies mostly on a displaced neighbour. Under 1,000 cm⁻¹ HSE06's values, which come from its forces, are now and then rough. ", "definitions": "A local mode here lies outside the perfect crystal's phonon bands (over 1% above their top, or in a gap and 2.5% clear of them), and has at least 30% of its kinetic energy on the light atoms and their neighbours. The defect's other atoms may have modes of their own, which are given apart, and only where they were calculated and lie over 2% above the bands. The point group is that of the atoms within about 3 Å of the defect, to 0.05 Å. Modes that it makes degenerate are given as one, at their mean, since the cell's shape and its k-points can split them, and can lower the point group too. Wavenumbers are harmonic unless they're called anharmonic, and are for each element's commonest isotope. Whether a mode shows in infrared absorption or Raman scattering isn't calculated. A light atom's force constants and own wavenumbers are with every other atom held, along its three principal axes, and aren't lines of a spectrum. Its quartiles are those of the wavenumbers among which its kinetic energy along that axis is shared once all atoms move. Inside the host's bands these are rough, since they rest mostly on the perfect crystal's force constants, and are no sharp lines. A small v is a vacancy.", "notes": ["A smaller cell, of 72 sites, was tried first and given up. A light atom's bond came out 2.3% off the search's."], "structure_in_r²SCAN": {"shape": "One Al lies 0.35 Å from a 7-fold site of Zr, with 6 O at 1.86 to 2.00 Å. One Si lies 0.76 Å from a 7-fold site of Zr, with 4 O at 1.65 to 1.67 Å. Those two atoms are 3.17 Å apart.", "point_group": "C1", "atoms_Å": {"Al#1": "0.000 0.000 0.000", "Si#2": "-0.713 -1.878 2.451", "O#3": "-1.387 -0.837 3.539", "O#4": "0.926 -1.655 2.370", "O#5": "-1.079 -1.399 0.909", "O#6": "-1.752 -3.189 2.517", "O#7": "-1.565 1.000 -0.103", "O#8": "-0.660 -0.783 -1.638", "O#9": "0.759 0.982 1.556", "O#10": "1.110 1.353 -0.961", "O#11": "1.509 -1.207 -0.505"}, "largest_force_left_eV/Å": 0.009}, "electrons_in_r²SCAN": {"net_spin_μB": 0, "least_gap_within_one_spin_at_the_k_point_eV": 4.14, "energies_of_other_net_spins_above_it_unrelaxed_with_72_sites_and_one_k_point_eV": {"2 μB": 4.31}}, "top_of_the_host's_phonon_bands_in_r²SCAN": "806 cm⁻¹, from the force constants of a perfect cell of 144 sites. Those lack the long-range field of the longest longitudinal optical waves, which may lie higher, or in a gap. Without that field a gap among the optical bands can also close, and a mode in it then isn't listed.", "local_modes": [{"r²SCAN_wavenumber_cm⁻¹": 895, "degeneracy": 1, "lies": "11% above the host's phonon bands", "shares_of_its_kinetic_energy": {"Si#2": 0.35, "O#3": 0.29, "O#5": 0.25, "O#4": 0.02}, "moves_for_a_longest_of_1": {"Al#1": "-0.01 -0.05 0.01", "Si#2": "0.24 -0.14 -0.79", "O#3": "-0.37 0.63 0.68", "O#4": "-0.26 -0.01 0.02", "O#5": "0.15 -0.34 0.85", "O#6": "-0.04 -0.05 0.03", "O#7": "-0.13 0.17 0.02", "O#8": "0.02 -0.02 -0.12", "O#9": "0.01 0.04 0.03", "O#11": "0.05 0.00 -0.03"}, "changes_of_bonds_with_those_moves": {"Si#2–O#3": 1.71, "Si#2–O#5": -1.56, "Si#2–O#4": -0.52, "Si#2–O#6": 0.14, "Al#1–O#7": 0.22, "Al#1–O#5": 0.5}, "isotopes_in_r²SCAN": [{"change": "³⁰Si in place of ²⁸Si at Si#2", "wavenumber_cm⁻¹": 884, "shift_cm⁻¹": -10.4}], "by_method_with_72_sites_and_one_k_point_cm⁻¹": {"r²SCAN": 895, "HSE06": 905, "PBEsol": 866, "RPBE": 867}, "methods'_range_as_%_of_their_mean": 4.4}, {"r²SCAN_wavenumber_cm⁻¹": 875, "degeneracy": 1, "lies": "9% above the host's phonon bands", "shares_of_its_kinetic_energy": {"Si#2": 0.4, "O#4": 0.16, "O#6": 0.16, "O#5": 0.15, "O#3": 0.04}, "moves_for_a_longest_of_1": {"Al#1": "-0.06 0.00 -0.04", "Si#2": "-0.95 -0.19 -0.24", "O#3": "0.23 -0.28 -0.24", "O#4": "0.83 0.11 0.04", "O#5": "0.17 -0.28 0.75", "O#6": "0.51 0.66 -0.04", "O#7": "-0.05 0.10 0.01", "O#8": "0.05 -0.04 -0.09", "O#9": "0.04 -0.06 0.07", "O#11": "0.05 -0.04 0.08"}, "changes_of_bonds_with_those_moves": {"Si#2–O#3": -0.54, "Si#2–O#5": -1.2, "Si#2–O#4": 1.79, "Si#2–O#6": -1.56, "Al#1–O#5": 0.43}, "isotopes_in_r²SCAN": [{"change": "³⁰Si in place of ²⁸Si at Si#2", "wavenumber_cm⁻¹": 865, "shift_cm⁻¹": -10.7}], "by_method_with_72_sites_and_one_k_point_cm⁻¹": {"r²SCAN": 886, "HSE06": 912, "PBEsol": 854, "RPBE": 853}, "methods'_range_as_%_of_their_mean": 6.8}, {"r²SCAN_wavenumber_cm⁻¹": 853, "degeneracy": 1, "lies": "6% above the host's phonon bands, but so near them that the longest longitudinal optical waves, which the cell lacks, may reach it", "shares_of_its_kinetic_energy": {"O#3": 0.32, "O#5": 0.27, "Si#2": 0.18, "O#4": 0.15}, "moves_for_a_longest_of_1": {"Si#2": "-0.18 -0.53 0.05", "O#3": "-0.37 0.66 0.66", "O#4": "0.68 0.15 0.06", "O#5": "-0.16 0.36 -0.82", "O#6": "0.04 0.09 -0.04", "O#7": "0.09 -0.11 -0.01", "O#8": "-0.03 0.04 0.09"}, "changes_of_bonds_with_those_moves": {"Si#2–O#3": 1.23, "Si#2–O#5": 1.07, "Si#2–O#4": 0.94, "Si#2–O#6": -0.63, "Al#1–O#7": -0.14, "Al#1–O#5": -0.57}, "isotopes_in_r²SCAN": [{"change": "³⁰Si in place of ²⁸Si at Si#2", "wavenumber_cm⁻¹": 847, "shift_cm⁻¹": -5.6}], "by_method_with_72_sites_and_one_k_point_cm⁻¹": {"r²SCAN": 858, "HSE06": 869, "PBEsol": 827, "RPBE": 830}, "methods'_range_as_%_of_their_mean": 5.0}], "light_atoms_in_r²SCAN": [{"atom": "Si#2", "neighbours_Å": {"O#3": 1.65, "O#5": 1.656, "O#4": 1.656, "O#6": 1.673}, "principal_axes": [{"axis": "0.89 0.40 0.20", "force_constant_eV/Å²": 45.5, "own_wavenumber_cm⁻¹": 665, "quartiles_cm⁻¹": [370, 630, 880]}, {"axis": "-0.31 0.22 0.93", "force_constant_eV/Å²": 40.9, "own_wavenumber_cm⁻¹": 631, "quartiles_cm⁻¹": [340, 530, 890]}, {"axis": "0.33 -0.89 0.32", "force_constant_eV/Å²": 29.0, "own_wavenumber_cm⁻¹": 531, "quartiles_cm⁻¹": [200, 390, 750]}]}, {"atom": "Al#1", "neighbours_Å": {"O#7": 1.86, "O#8": 1.932, "O#5": 1.987, "O#9": 1.99, "O#10": 1.996, "O#11": 1.997}, "principal_axes": [{"axis": "-0.91 0.35 -0.24", "force_constant_eV/Å²": 17.5, "own_wavenumber_cm⁻¹": 420, "quartiles_cm⁻¹": [350, 410, 440]}, {"axis": "0.03 0.63 0.78", "force_constant_eV/Å²": 13.7, "own_wavenumber_cm⁻¹": 372, "quartiles_cm⁻¹": [280, 360, 410]}, {"axis": "0.42 0.70 -0.58", "force_constant_eV/Å²": 11.6, "own_wavenumber_cm⁻¹": 342, "quartiles_cm⁻¹": [250, 320, 380]}]}], "bonds_by_method_with_72_sites_and_one_k_point_Å": {"mean from Si#2 to O#3, O#5, O#4 and O#6": {"r²SCAN": 1.656, "HSE06": 1.651, "PBEsol": 1.669, "RPBE": 1.671}, "mean from Al#1 to O#7 and O#8": {"r²SCAN": 1.889, "HSE06": 1.89, "PBEsol": 1.899, "RPBE": 1.901}}, "host_crystal": {"primitive_cell_Å": ["5.1534 0.0000 -0.0098", "0.0000 5.2249 0.0000", "-0.8617 0.0000 5.2606"], "supercell_matrices": {"144 sites": [[-1, -2, -1], [1, -2, 1], [-2, 1, 1]], "72 sites": [[-1, 1, 1], [-1, -1, 1], [1, 0, 2]]}}, "run_times": ["r²SCAN relaxation, force constants and local modes, in VASP, in the small cell (72 atoms): 7,039 s on 16 vCPUs (AMD EPYC).", "r²SCAN relaxation, force constants and local modes, in VASP, in the main cell (144 atoms): 7,945 s on 32 vCPUs (AMD EPYC).", "r²SCAN relaxation and displacements, in VASP, in the small cell (72 atoms): 1,701 s on 16 vCPUs (Intel Xeon).", "HSE06 relaxation and displacements, in VASP, in the small cell (72 atoms): 7,539 s on 32 vCPUs (AMD EPYC).", "PBEsol relaxation and displacements, in VASP, in the small cell (72 atoms): 829 s on 16 vCPUs (AMD EPYC).", "RPBE relaxation and displacements, in VASP, in the small cell (72 atoms): 1,142 s on 16 vCPUs (AMD EPYC).", "r²SCAN single point at another spin, in VASP, in the small cell (72 atoms): 363 s on 16 vCPUs (AMD EPYC)."]}